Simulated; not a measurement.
{"formula": "Y3Ag2In9", "space_group": "Immm", "property": "Bader charges", "method": {"name": "r²SCAN, with Bader's analysis of the density", "program": "our DFT code", "known_error": "In our tests on over 100 crystals, our DFT code's and VASP's mean charges of an element differed by 0.01 e in the median, and by about 0.3 e at most, in perchlorates, where our DFT code's match a calculation with all the electrons."}, "notes": ["Sites are numbered by element in the order of the structure's list, and are given only where an element's atoms differ by 0.05 e or more.", "A Bader charge is not an oxidation state: in a salt it's usually smaller, and in an alloy it also counts how the atoms share the space.", "Our own script averages the atoms' charges, and gives any maximum of the density on a bond between two like atoms of a non-metal or metalloid to those atoms.", "Electrons between the atoms, as in an electride, count as an atom's unless the density has a maximum there."], "values": {"mean_charges_e": {"Y": 1.55, "Ag": -0.61, "In": -0.38}, "charges_of_unlike_sites_e": {"Y1": 1.5, "Y2": 1.57, "In1": -0.35, "In2": -0.2, "In3": -0.57}, "mean_basin_volumes_Å3": {"Y": 18.8, "Ag": 22.2, "In": 26.3}}, "structure": {"cell": {"a": 4.526, "b": 11.341, "c": 13.158}, "sites": [["Y", "2a", 0, 0, 0], ["Y", "4i", 0, 0, 0.3131], ["Ag", "4h", 0, 0.1918, 0.5], ["In", "2d", 0.5, 0, 0.5], ["In", "8l", 0, 0.2859, 0.1382], ["In", "8l", 0, 0.3755, 0.3493]], "relaxed_in": "r²SCAN", "starting_structure": "a guess, made by putting other elements into a known structure and scaling its cell"}, "ground_state": {"method": "r²SCAN", "program": "our DFT code", "energy_above_hull_meV_per_atom": 83, "magnetic_order": "none"}, "run_times": {"this_property": ["Our DFT code, r²SCAN single point with Bader charges (14 atoms, 288 k-points): 17 s on 16 vCPUs (AMD EPYC)."]}}